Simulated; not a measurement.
{"formula": "CaNi6B4", "space_group": "P-3m1", "property": "plasma frequency and Fermi velocity", "method": {"name": "r²SCAN", "program": "The DFT code and BoltzTraP2 26.3.1", "known_error": "In our tests on 28 metals, its plasma frequencies missed the measured ones by 13% in the median and were mostly too high, most of all in the magnets Fe and FeSn, at 1.7 and 2.6 times the measured."}, "notes": ["BoltzTraP2 interpolated the bands from 485 irreducible k-points. The sums over the Fermi surface are at 300 K, without spin–orbit coupling. The plasma frequency is Drude's, unscreened. All electrons are taken to have one mean free path λ, which isn't calculated. Correlations that make electrons heavier are left out."], "structure": {"cell": {"a": 5.57, "c": 4.793}, "sites": [["Ca", "1a", 0, 0, 0], ["Ni", "6i", 0.4786, 0.5214, 0.2519], ["B", "2d", "1/3", "2/3", 0.5667], ["B", "2d", "1/3", "2/3", 0.9337]], "relaxed_in": "r²SCAN", "starting_structure": "a guess, made by putting other elements into another crystal's structure, and relaxing or resizing it with learned potentials"}, "values": {"plasma_frequency_eV": 3.26, "rms_fermi_velocity_1e5_m_per_s": 3.07, "resistivity_times_mean_free_path_1e-16_ohm_m2": 14.8, "lowest_plasma_frequency_eV": 3.0, "highest_plasma_frequency_eV": 3.38, "resistivity_times_mean_free_path_along_best_axis_1e-16_ohm_m2": 13.9, "resistivity_times_mean_free_path_along_worst_axis_1e-16_ohm_m2": 17.1}, "ground_state": {"method": "r²SCAN", "program": "dft", "energy_above_hull_meV_per_atom": 89, "magnetic_order": "none"}, "notes_on_the_results": {"notes": ["The plasma frequency is 3.38 eV in the ab plane and 3.00 along c, with a root mean square of 3.26. On their own k-mesh, these sums have 0.51 states per eV and atom at the Fermi level.", "The resistivity times λ is 13.9 × 10⁻¹⁶ Ω m² in the ab plane and 17.1 along c, with a harmonic mean of 14.8."]}, "run_times": {"this_property": ["r²SCAN single point with band energies (11 atoms, 384 k-points, bands at 88 k-points): 37 s on 4 vCPUs (Intel Xeon).", "r²SCAN single point with band energies, 4 runs (11 atoms, 384 k-points): from 8 s (bands at 202 k-points) to 11 s (bands at 320 k-points) on 16 vCPUs (AMD EPYC), summing to 37 s.", "BoltzTraP2, band interpolation and Boltzmann transport, 3 runs (11 atoms, 6 bands): from 4 s (88 irreducible k-points) to 5 s (485 irreducible k-points) on 4 vCPUs (AMD EPYC), summing to 13 s.", "Together these used 13 vCPU-minutes."]}}